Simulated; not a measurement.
{"material": "R-3 MnTiO₃(0001) on Fm-3m SnTe(111)", "family": "junctions of semiconductors and insulators", "design": {"substrate": "SnTe", "film": "MnTiO3", "fit": 1}, "method": "One abrupt interface between two stoichiometric slabs in vacuum, at 0 K, with the film strained to the substrate. Indices are on the axes of each space group's standard setting. Each crystal was relaxed beforehand in r²SCAN+rVV10 in VASP. The learned potential PET-MAD ranked its faces and endings, and with D3 chose the arrangement, and but for magnetic metals and some other magnets set the film's thinning and inner displacements and each slab's far face, which DFT holds as they are. r²SCAN+rVV10 in our DFT code (PAW, 480 eV, dipole correction) relaxed up to 6 Å on each side of the interface, and the same atoms of each slab alone, for up to three pairs of endings. The values are those of the pair with the highest work of separation less the cost of its two cuts, which is the potential's less what the bare slabs gain in DFT. Band edges are those of the unstrained bulk crystals in HSE06, plus any spin–orbit shift, lined up by the atoms' potentials in each slab's middle, and followed to the interface along any field there. The spin–orbit shifts of SnTe are HSE06's own, on that build. They're how far the whole zone's edges move, against the mean potential, when the coupling is turned on.", "check_against_measurements": {"summary": "The valence offsets were compared with published measurements on 103 pairs, whatever face was measured, and the conduction offsets on 40, many of them derived from measured gaps. They were 0.91 and 0.93 eV off (root mean square). Half of the valence offsets were within 0.38 eV, but 19 missed by over 1 eV, and the worst by 3.9 eV. Sorted afterwards, those with a face that is said to be made neutral by a partly filled plane, or with a warning of a field, did no better than predicting no change, and those with a gap of over 6 eV were about 1.2 eV off. The work and the dipole are unchecked. About a fifth of the library was added after this comparison: most of its magnets, ordered alloys and semimetals, every crystal of over 24 atoms, and those with Pr, Nd or a noble gas.", "properties": {"valence offset": {"bar": "missed, with a mean error in a change of 0.92 eV, against a bar of 0.35 and 1.76 for predicting no change", "least_change_taken_as_resolved": "0.95 eV"}, "conduction offset": {"bar": "missed, with a mean error in a change of 0.70 eV, against a bar of 0.35 and 1.42 for predicting no change", "least_change_taken_as_resolved": "0.95 eV"}}}, "known_limit": "Our DFT code often warns that a k-mesh, which is shifted off Γ, lacks the crystal's symmetry. For 107 bulk crystals with that warning, the HSE06 gaps were within 0.1 eV of VASP's. Its effect on the slabs is untested.", "warnings": ["HSE06 can miss a magnet's gap by over 1 eV. It makes those of iron(III)'s and chromium(III)'s oxides too wide, and those of manganese(II)'s compounds too narrow.", "Nothing tests how far the two crystals would react in time, or whether this interface could be grown. Other faces, endings or oxygen contents can give very different values."], "caution": "Some of these results are doubtful; see the notes after them.", "substrate": {"formula": "SnTe", "space_group": "Fm-3m", "lattice_lengths_A": [6.337, 6.337, 6.337], "face": "(111)", "cells_in_the_ending": 2, "outer_planes_before_relaxing": "Sn, Te₂ at 1.8 Å", "on_the_relaxed_bare_face": "each element's outermost atom lies at a depth of 0.0 Å for Sn and 1.4 Å for Te", "hse06_gap_eV": null, "r2scan_rvv10_gap_without_spin_orbit_coupling_eV": 0.06, "spin_orbit_coupling_included": true, "bare_ionisation_energy_eV": null, "bare_electron_affinity_eV": null}, "film": {"formula": "MnTiO3", "space_group": "R-3", "lattice_lengths_A": [5.113, 5.113, 14.144], "face": "(0001)", "cells_in_the_ending": 1, "outer_planes_before_relaxing": "Mn, O₃ at 0.9 Å, Ti at 1.7 Å, Ti at 2.3 Å", "on_the_relaxed_bare_face": "each element's outermost atom lies at a depth of 0.0 Å for Mn, 0.3 Å for O and 1.1 Å for Ti", "space_group_note": "The group is that without the spins. The cell was relaxed in a magnetic order of lower symmetry.", "note": "The lattice lengths are the unstrained crystal's, and the bare levels the strained film's.", "hse06_gap_eV": 3.33, "r2scan_rvv10_gap_without_spin_orbit_coupling_eV": 1.86, "spin_orbit_coupling_included": false, "bare_ionisation_energy_eV": 5.49, "bare_electron_affinity_eV": 2.16}, "fit": "3 cells of MnTiO₃(0001) on 4 of SnTe(111), with [01-10] along [10-1], in 69.6 Å² and 176 atoms; the film is strained by +1.2% and +1.2% in the plane and −0.6% along its normal", "values": {"valence_offset_eV": null, "conduction_offset_eV": null, "work_of_separation_J_per_m2": 0.57, "shortest_distance_across_A": 2.36, "interface_dipole_eV": -0.8, "alignment": null}, "standard_errors": {}, "definitions": {"valence_offset_eV": "The film's valence edge less the substrate's.", "conduction_offset_eV": "The film's conduction edge less the substrate's.", "work_of_separation_J_per_m2": "The energy to part the interface into two relaxed slabs, with the film still strained.", "shortest_distance_across_A": "The shortest distance between an atom of the substrate and one of the film.", "interface_dipole_eV": "How far joining raises the film's levels against the substrate's, from where a common vacuum level puts them."}, "search": ["the learned potential PET-MAD, with D3's dispersion, relaxed 32 placings, and has a work of separation of 0.58 J/m² for this one", "SnTe(111) is made neutral by a partly filled outer plane, and ends, before relaxing and in 2 cells of its face, in Sn, Te₂ at 1.8 Å", "MnTiO₃ ends, before relaxing and in one cell of its face, in Mn, O₃ at 0.9 Å, Ti at 1.7 Å, Ti at 2.3 Å", "the potential has no spin, and was given Mg in place of Mn"], "other_endings": [], "bonding": "shortest distance across 2.36 Å (O–Sn, the film's atom first); contacts within 1.17 times their covalent radii and 0.7 Å of both atoms' shortest: O–Sn 2.9 per nm² at 2.36–2.38 Å, Mn–Sn 1.4 per nm² at 2.78 Å, Mn–Te 2.9 per nm² at 2.86 Å", "magnetism": ["bulk MnTiO₃ is antiferromagnetic, with 4.4 µB on Mn, which came lowest from 8 collinear starts in VASP's r²SCAN before it was relaxed, though another nearly ties with it; longer and non-collinear orders weren't tried, and the real crystal's may differ", "in our DFT code's spheres, which differ from VASP's, its magnetic atoms nearest the interface have 3.7 to 3.9 µB on Mn, against 3.8 µB on Mn at the bare face; inside the slab they have 4.1 µB on Mn", "MnTiO₃'s cells are counted as magnetic ones, and its slab's moments needn't cancel", "with spins started as in the bulk, the joined cell has 0.0 µB, and its parts 0.0"], "moments_of_the_structures_atoms_bohr_magnetons": [-0.0, -0.0, -0.0, -0.0, -0.0, -0.0, -0.0, -0.0, -0.0, -0.0, -0.0, -0.0, -0.0, -0.0, -0.0, -0.0, -0.0, -0.0, -0.0, -0.0, -0.01, -0.01, -0.0, -0.01, -0.01, -0.04, -0.01, -0.0, -0.0, -0.0, -0.0, -0.0, -0.0, -0.0, -0.0, -0.0, -0.0, -0.0, -0.0, -0.0, -0.0, -0.0, -0.0, -0.0, -0.0, -0.0, -0.0, -0.01, -0.01, -0.01, -0.01, -0.01, -0.01, -0.01, 0.0, 0.0, 3.77, 0.03, 0.03, 0.03, 0.05, 0.01, 0.02, 0.02, 0.02, -3.97, 4.06, 0.0, 0.0, 0.0, -0.04, 0.02, -0.0, -0.0, -0.0, -4.07, 4.07, 0.0, 0.0, 0.0, -0.02, 0.02, -0.01, -0.0, -0.0, -4.05, 4.03, -0.02, -0.0, 0.0, -0.01, -0.04, -0.03, -0.03, -0.03, -3.89, 3.77, 0.03, 0.03, 0.03, 0.05, 0.01, 0.02, 0.02, 0.02, -3.97, 4.06, 0.0, 0.0, 0.0, -0.04, 0.02, -0.0, -0.0, -0.0, -4.07, 4.07, 0.0, 0.0, 0.0, -0.02, 0.02, -0.0, -0.0, -0.0, -4.06, 4.06, -0.0, -0.01, -0.0, -0.0, -0.03, -0.02, -0.03, -0.03, -3.93, 3.77, 0.03, 0.03, 0.03, 0.05, 0.01, 0.02, 0.02, 0.02, -3.97, 4.06, 0.0, 0.0, 0.0, -0.04, 0.02, -0.0, -0.0, -0.0, -4.07, 4.07, 0.0, 0.0, 0.0, -0.02, 0.02, -0.0, -0.01, -0.0, -4.07, 4.03, -0.0, -0.0, -0.02, -0.01, -0.04, -0.04, -0.03, -0.03, -3.74], "structure": {"cell_A": [[-8.962, 0.0, 0.0], [4.481, -7.761, 0.0], [0.0, 0.0, 57.6]], "symbols": "Sn Te Te Sn Sn Te Te Sn Sn Te Te Sn Sn Te Te Sn Sn Te Te Sn Sn Te Te Sn Sn Te Te Sn Sn Te Te Sn Sn Te Te Sn Sn Te Te Sn Sn Te Te Sn Sn Te Te Sn Sn Te Te Sn Sn Te Te Sn Mn O O O Ti Ti O O O Mn Mn O O O Ti Ti O O O Mn Mn O O O Ti Ti O O O Mn Mn O O O Ti Ti O O O Mn Mn O O O Ti Ti O O O Mn Mn O O O Ti Ti O O O Mn Mn O O O Ti Ti O O O Mn Mn O O O Ti Ti O O O Mn Mn O O O Ti Ti O O O Mn Mn O O O Ti Ti O O O Mn Mn O O O Ti Ti O O O Mn Mn O O O Ti Ti O O O Mn", "substrate_atoms": 56, "positions_from_the_learned_potential_A": [[-0.06, -5.21, 7.18], [-2.2, -6.43, 8.71], [-0.03, -2.6, 8.65], [-0.03, -0.03, 10.71], [-2.29, -3.9, 10.4], [0.04, -5.15, 12.44], [-4.5, -5.19, 12.37], [-2.24, -6.47, 14.24], [-0.0, -2.59, 14.24], [-4.48, -7.76, 16.07], [-2.24, -3.88, 16.07], [-0.0, -5.17, 17.9], [-4.48, -5.17, 17.9], [-2.24, -6.47, 19.73], [-0.0, -2.59, 19.73], [-8.96, 0.0, 21.56], [-2.24, -3.88, 21.56], [-0.0, -5.17, 23.39], [-4.48, -5.17, 23.39], [-2.24, -6.47, 25.22], [-0.0, -2.59, 25.22], [-4.47, -7.75, 26.99], [-2.26, -3.81, 27.03], [0.12, -5.12, 29.03], [-4.48, -5.22, 28.88], [-2.3, -6.66, 30.8], [0.02, -2.59, 30.66], [-2.24, -3.93, 31.99], [-2.3, -1.33, 7.18], [-4.44, -2.55, 8.71], [2.21, -6.48, 8.65], [2.21, -3.91, 10.71], [-4.54, -0.02, 10.4], [-2.2, -1.27, 12.44], [-6.74, -1.3, 12.37], [-4.48, -2.59, 14.24], [2.24, -6.47, 14.24], [-6.72, -3.88, 16.07], [-4.48, 0.0, 16.07], [-2.24, -1.29, 17.9], [-6.72, -1.29, 17.9], [-4.48, -2.59, 19.73], [2.24, -6.47, 19.73], [-6.72, -3.88, 21.56], [-4.48, 0.0, 21.56], [-2.24, -1.29, 23.39], [-6.72, -1.29, 23.39], [-4.48, -2.59, 25.22], [2.24, -6.47, 25.22], [2.23, -3.92, 27.05], [-4.52, -0.02, 26.98], [-2.19, -1.35, 28.93], [-6.68, -1.31, 28.75], [-4.53, -2.62, 30.55], [2.29, -6.16, 30.84], [-4.15, -0.14, 32.39], [-2.7, -2.33, 50.42], [-2.66, -4.23, 50.2], [0.12, -4.0, 50.2], [-1.07, -6.51, 50.21], [-4.19, -4.92, 49.43], [-1.2, -4.92, 48.9], [-2.75, -5.65, 48.06], [-5.54, -5.79, 48.06], [-4.27, -3.3, 48.06], [-2.7, -2.33, 47.13], [-4.19, -4.92, 46.55], [0.37, -4.24, 45.67], [-1.4, -6.61, 45.67], [-2.57, -3.9, 45.67], [-1.2, -4.92, 44.85], [-2.69, -2.33, 44.29], [0.22, -5.6, 43.47], [-2.5, -5.8, 43.47], [-1.32, -3.35, 43.47], [-4.19, -4.92, 42.58], [-1.2, -4.92, 41.87], [-5.61, -4.24, 40.98], [-2.89, -4.03, 40.98], [-4.07, -6.48, 40.98], [-2.69, -2.33, 40.16], [-4.19, -4.92, 39.6], [3.2, -5.6, 38.78], [-3.99, -3.22, 38.78], [-2.82, -5.94, 38.78], [-1.18, -4.92, 37.96], [-2.69, -2.34, 37.45], [-2.65, -4.08, 36.32], [0.13, -4.04, 36.4], [-1.08, -6.51, 36.43], [-4.22, -4.91, 35.52], [-1.16, -4.96, 35.07], [-2.71, -5.66, 34.3], [-5.55, -5.81, 34.26], [-4.31, -3.3, 34.25], [-2.75, -7.49, 33.56], [-2.7, -7.5, 50.42], [-7.14, -1.64, 50.2], [-4.36, -1.41, 50.2], [-5.55, -3.93, 50.21], [0.29, -2.33, 49.43], [-5.68, -2.33, 48.9], [1.73, -3.06, 48.06], [-1.06, -3.2, 48.06], [0.21, -0.72, 48.06], [-2.7, -7.5, 47.13], [0.29, -2.33, 46.55], [-4.11, -1.65, 45.67], [-5.88, -4.03, 45.67], [-7.06, -1.31, 45.67], [-5.68, -2.33, 44.85], [-2.69, -7.5, 44.29], [-4.26, -3.01, 43.47], [-6.98, -3.22, 43.47], [-5.8, -0.76, 43.47], [0.29, -2.33, 42.58], [-5.68, -2.33, 41.87], [-1.13, -1.65, 40.98], [-7.37, -1.44, 40.98], [0.41, -3.9, 40.98], [-2.69, -7.5, 40.16], [0.29, -2.33, 39.6], [-1.28, -3.01, 38.78], [-8.47, -0.63, 38.78], [1.67, -3.35, 38.78], [-5.69, -2.34, 37.94], [-2.71, -7.51, 37.29], [-7.11, -1.64, 36.37], [-4.23, -1.49, 36.31], [-5.58, -3.91, 36.41], [0.32, -2.38, 35.49], [-5.71, -2.37, 35.01], [1.75, -3.1, 34.22], [-1.04, -3.31, 34.22], [0.19, -0.69, 34.25], [1.82, -4.92, 33.48], [1.78, -4.92, 50.42], [1.82, -6.82, 50.2], [-4.36, -6.58, 50.2], [-1.07, -1.34, 50.21], [0.29, -7.5, 49.43], [3.28, -7.5, 48.9], [-2.75, -0.48, 48.06], [-5.54, -0.62, 48.06], [0.21, -5.89, 48.06], [1.78, -4.92, 47.13], [0.29, -7.5, 46.55], [-4.11, -6.82, 45.67], [-1.4, -1.44, 45.67], [1.91, -6.48, 45.67], [3.28, -7.5, 44.85], [1.79, -4.92, 44.29], [0.22, -0.42, 43.47], [-2.5, -0.63, 43.47], [3.16, -5.94, 43.47], [0.29, -7.5, 42.58], [3.28, -7.5, 41.87], [-1.13, -6.82, 40.98], [1.59, -6.61, 40.98], [-4.07, -1.31, 40.98], [1.79, -4.92, 40.16], [0.29, -7.5, 39.6], [-5.76, -0.42, 38.78], [0.49, -5.8, 38.78], [-2.82, -0.76, 38.78], [3.27, -7.48, 37.95], [1.79, -4.9, 37.3], [1.85, -6.81, 36.43], [-4.39, -6.65, 36.4], [-1.24, -1.46, 36.24], [0.33, -7.47, 35.62], [3.33, -7.48, 35.02], [-2.78, -0.44, 34.2], [-5.56, -0.64, 34.19], [0.22, -5.93, 34.22], [-2.67, -2.33, 34.83]], "relaxed_positions_A": [[-0.06, -5.21, 7.18], [-2.2, -6.43, 8.71], [-0.03, -2.6, 8.65], [-0.03, -0.03, 10.71], [-2.29, -3.9, 10.4], [0.04, -5.15, 12.44], [-4.5, -5.19, 12.37], [-2.24, -6.47, 14.24], [0.0, -2.59, 14.24], [-4.48, -7.76, 16.07], [-2.24, -3.88, 16.07], [0.0, -5.17, 17.9], [-4.48, -5.17, 17.9], [-2.24, -6.47, 19.73], [0.0, -2.59, 19.73], [-8.96, 0.0, 21.56], [-2.24, -3.88, 21.56], [0.0, -5.17, 23.39], [-4.48, -5.17, 23.39], [-2.24, -6.47, 25.22], [0.0, -2.59, 25.22], [-4.49, -7.76, 26.98], [-2.24, -3.82, 27.07], [0.16, -5.1, 29.05], [-4.51, -5.14, 28.81], [-2.35, -6.61, 30.8], [0.02, -2.58, 30.68], [-2.29, -3.88, 31.8], [-2.3, -1.33, 7.18], [-4.44, -2.55, 8.71], [2.21, -6.48, 8.65], [2.21, -3.91, 10.71], [-4.54, -0.02, 10.4], [-2.2, -1.27, 12.44], [-6.74, -1.3, 12.37], [-4.48, -2.59, 14.24], [2.24, -6.47, 14.24], [-6.72, -3.88, 16.07], [-4.48, 0.0, 16.07], [-2.24, -1.29, 17.9], [-6.72, -1.29, 17.9], [-4.48, -2.59, 19.73], [2.24, -6.47, 19.73], [-6.72, -3.88, 21.56], [-4.48, 0.0, 21.56], [-2.24, -1.29, 23.39], [-6.72, -1.29, 23.39], [-4.48, -2.59, 25.22], [2.24, -6.47, 25.22], [2.22, -3.91, 27.04], [-4.51, 0.0, 27.02], [-2.23, -1.34, 28.92], [-6.73, -1.27, 28.66], [-4.58, -2.6, 30.53], [2.34, -6.14, 30.89], [-4.22, 0.05, 32.42], [-2.68, -2.35, 50.56], [-2.64, -4.25, 50.34], [0.13, -4.02, 50.34], [-1.05, -6.53, 50.35], [-4.18, -4.94, 49.57], [-1.19, -4.94, 49.04], [-2.74, -5.67, 48.2], [-5.53, -5.81, 48.2], [-4.26, -3.32, 48.2], [-2.68, -2.35, 47.27], [-4.18, -4.94, 46.69], [0.38, -4.26, 45.81], [-1.38, -6.64, 45.81], [-2.56, -3.92, 45.81], [-1.19, -4.94, 44.99], [-2.68, -2.35, 44.43], [0.23, -5.62, 43.61], [-2.48, -5.83, 43.61], [-1.31, -3.37, 43.61], [-4.18, -4.94, 42.72], [-1.19, -4.94, 42.01], [-5.59, -4.26, 41.12], [-2.88, -4.05, 41.12], [-4.06, -6.51, 41.12], [-2.68, -2.35, 40.3], [-4.17, -4.94, 39.74], [3.22, -5.62, 38.92], [-3.98, -3.24, 38.92], [-2.8, -5.96, 38.92], [-1.18, -4.93, 38.07], [-2.68, -2.37, 37.34], [-2.62, -4.24, 36.43], [0.14, -4.05, 36.47], [-1.04, -6.53, 36.47], [-4.19, -4.92, 35.54], [-1.16, -5.0, 35.13], [-2.7, -5.66, 34.32], [-5.54, -5.82, 34.31], [-4.34, -3.33, 34.32], [-2.78, -7.49, 33.49], [-2.68, -7.52, 50.56], [-7.13, -1.66, 50.34], [-4.35, -1.43, 50.34], [-5.53, -3.95, 50.35], [0.3, -2.35, 49.57], [-5.67, -2.35, 49.04], [1.74, -3.08, 48.2], [-1.05, -3.22, 48.2], [0.22, -0.74, 48.2], [-2.68, -7.52, 47.27], [0.3, -2.35, 46.69], [-4.1, -1.67, 45.81], [-5.86, -4.05, 45.81], [-7.04, -1.33, 45.81], [-5.67, -2.35, 44.99], [-2.68, -7.52, 44.43], [-4.25, -3.03, 43.61], [-6.97, -3.24, 43.61], [-5.79, -0.78, 43.61], [0.31, -2.35, 42.72], [-5.67, -2.35, 42.01], [-1.11, -1.67, 41.12], [-7.36, -1.46, 41.12], [0.43, -3.92, 41.12], [-2.68, -7.52, 40.3], [0.31, -2.35, 39.74], [-1.26, -3.03, 38.92], [-8.46, -0.65, 38.92], [1.68, -3.37, 38.92], [-5.67, -2.35, 38.06], [-2.7, -7.53, 37.31], [-7.11, -1.67, 36.44], [-4.34, -1.44, 36.44], [-5.54, -3.93, 36.47], [0.31, -2.38, 35.54], [-5.73, -2.36, 35.1], [1.77, -3.1, 34.27], [-0.94, -3.33, 34.31], [0.18, -0.72, 34.27], [1.85, -4.91, 33.42], [1.8, -4.94, 50.56], [1.84, -6.84, 50.34], [-4.35, -6.61, 50.34], [-1.05, -1.36, 50.35], [0.3, -7.52, 49.57], [3.29, -7.52, 49.04], [-2.74, -0.5, 48.2], [-5.53, -0.64, 48.2], [0.22, -5.91, 48.2], [1.8, -4.94, 47.27], [0.3, -7.52, 46.69], [-4.1, -6.84, 45.81], [-1.38, -1.46, 45.81], [1.92, -6.51, 45.81], [3.29, -7.52, 44.99], [1.8, -4.94, 44.43], [0.23, -0.44, 43.61], [-2.48, -0.65, 43.61], [3.17, -5.96, 43.61], [0.31, -7.52, 42.72], [3.29, -7.52, 42.01], [-1.11, -6.84, 41.12], [1.6, -6.64, 41.12], [-4.06, -1.33, 41.12], [1.8, -4.94, 40.3], [0.31, -7.52, 39.74], [-5.74, -0.44, 38.92], [0.5, -5.83, 38.92], [-2.8, -0.78, 38.92], [3.29, -7.53, 38.05], [1.81, -4.93, 37.32], [1.86, -6.86, 36.47], [-4.38, -6.64, 36.44], [-1.1, -1.39, 36.39], [0.32, -7.52, 35.64], [3.34, -7.49, 35.09], [-2.76, -0.42, 34.22], [-5.55, -0.65, 34.26], [0.21, -5.96, 34.2], [-2.64, -2.39, 34.12]], "largest_force_eV_per_A": 0.076}, "notes_on_the_results": {"warnings": ["SnTe's bare levels, and so the dipole, are those of its partly filled plane, and may be far from a real surface's. So may the line-up, where the crystals hardly bond.", "Over the whole zone, and with spin–orbit coupling, HSE06 leaves SnTe next to no gap, so it has no band edges to line up."], "why_null": "Values of hse06_gap_eV, bare_ionisation_energy_eV, bare_electron_affinity_eV, valence_offset_eV, conduction_offset_eV and alignment that aren't known to be sound are left out."}, "run_times": ["structure search with the learned potential PET-MAD and D3 (176 atoms): 396 s on 16 vCPUs (AMD EPYC).", "r²SCAN+rVV10 potentials and edges of a bulk crystal in our DFT code, 2 runs (2 to 10 atoms): 4 to 14 s each on 16 vCPUs (AMD EPYC).", "HSE06 band edges of a bulk crystal in our DFT code, 2 runs (2 to 10 atoms): 4 to 20 s each on 16 vCPUs (AMD EPYC).", "r²SCAN+rVV10 relaxation of a slab in our DFT code, 3 runs (56 to 176 atoms): 41 to 3,444 s each on 16 vCPUs (AMD EPYC, Intel Xeon).", "r²SCAN+rVV10 single point of a slab in our DFT code (176 atoms): 660 s on 60 vCPUs (Intel Xeon).", "r²SCAN+rVV10 single point of a slab in our DFT code, 2 runs (56 to 120 atoms): 64 to 362 s each on 16 vCPUs (Intel Xeon).", "HSE06 band edges of SnTe, at listed points and over the zone, in our DFT code (2 atoms): 7 s on 16 vCPUs (AMD EPYC).", "HSE06 band edges of SnTe over the zone, without and with spin–orbit coupling, each started from r²SCAN, in our DFT code (2 atoms): 16 s on 16 vCPUs (Intel Xeon).", "HSE06 band edges of MnTiO₃, at listed points and over the zone, in our DFT code (10 atoms): 72 s on 16 vCPUs (Intel Xeon)."]}